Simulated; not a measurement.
{"series": "Thermal ALD on Ru(10-11) from Ru(chd)(CO)3", "what_changes": "the co-reactant", "about": "These values are gathered from the members' own records, and the series may have further members that aren't given here. A pair of members is compared in the methods that have both. The methods disagree on it if two put it in opposite orders, each by more than any stated margin, and it's otherwise too close to tell if one is within that margin. Signs are counted likewise. A percentage is null where the mean size is within the margin. Agreement between methods doesn't show that they're right.", "quantities": [{"quantity": "the lowest temperature at which the film grows, limited or not, in K", "methods_and_checks": ["Our own mean-field simulations of thermal ALD on one face of the film, every 25 °C from 50 to 650 °C, with rate constants from plane-wave DFT: rev-vdW-DF2's structures and vibrations, and each functional's single points. Doses are 10 Pa of the precursor for 2 s and 100 Pa of each co-reactant for 10 s. optB88-vdW is close kin to rev-vdW-DF2, and RPBE has no dispersion, which can give a molecule a false barrier to landing. The model has only the film's own surface and buries free carbon only where a quantity says so, so it can miss the decomposition that ends a real window. It assumes that by-products never return, so that an uphill cycle can run, that a dose of Si or B limits itself, and that just one layer of a compound film can react in a cycle, and mixes freely. It also assumes that H and a co-reactant's own species don't crowd the precursor's, though in DFT's layers they do. Many windows rest on that, so a note gives rev-vdW-DF2's value with shared crowding where it differs. Each cycle has its own list of steps, whose choice can change a carbon-bearing precursor's growth hundreds of times, and decide whether there is any. A full layer can jam, since a step's products need their whole size in it, which can give a false lack of growth. Growth can be very sensitive to those sizes: making one residue 7% smaller cut one cycle's a hundredfold, and giving fragments that differ only in H their own sizes, in place of one, moved some onsets by over 200 K, in several functionals alike. Growth counts as the film's where it's near its composition, the precursor doesn't go on depositing with its residues, and no one foreign solid stays favoured, with over one atom a nm² of its foreign elements on the face, through all the doses (in unlimited growth, the precursor's) of the last cycle, or of most of the last ones where they swing. One usually is after some dose, so a real film may be impure. Growth doesn't count as self-limited where a longer dose of the precursor, or of a co-reactant with Al or Zn, was found to raise the deposit steeply, to several layers. All four functionals put every checked deposition from a halide, a carbonyl or RuO4 too far uphill, by about half of its enthalpy's mean size, so a lack of growth, or etching, may be false even where they agree. This model missed our pass mark against published processes (70% of each outcome right, and temperatures within 50 K, better than guessing their median and 75% in order). So did an earlier version, whose cases guided its changes. It ran at its own doses, on flat faces, and is fitted to no case, but wasn't built blind to any. Growth counted, self-limited or not, at any temperature that the paper tried, unless one foreign solid stayed favoured. The figures are rev-vdW-DF2's. Its new cases are too few for a pass. Of 6 processes that grew the metal, it grew it in 3, but all of those are just old cases with one more dose. In 6 that grew an oxide or a nitride, it grew no metal, but nothing else either. For 7 precursors, its temperatures of decomposition were a mean 219 K from the published ones (42% of the absolute temperature; +162 K with its sign), or 120 K (23%; +40 K) if their carbon can become graphite, against 85 K for guessing their median. Many of the published ones are only upper bounds, and one is disputed. On the old cases, which are no test of the changes, it grew the metal in 19 of the 24 that did (RPBE in 4, and rev-vdW-DF2 in 2 if every adsorbate crowds every other), and wrongly in 3 of the 11 that didn't. It was off by 78 K (16%; +58 K) in 18 lowest reported temperatures of growth, against 47 K for guessing, and by 267 K (50%; +255 K) in 8 of decomposition, or 126 K (24%; +37 K) with graphite, against 86 K. Temperatures outside 50 to 650 °C count as those ends, and without graphite 9 of the 15 precursors didn't decompose below 650 °C. Most of the processes that grew the metal burn the ligands of Ru, Rh or Ir, and none confirms the model's growth from a chloride, or of a silicide or an aluminide. The model also missed our pass mark on published processes for Co, Cu, Ni, Pt, W and four nitrides, with no silicide or aluminide among them. They were listed beforehand, but the model was then changed after runs on closely related cycles, and a few weren't calculated. In rev-vdW-DF2 it grew the metal in 13 of 15 that did (7 if every adsorbate crowds every other, and 4 in RPBE), though two of those were only a Cu precursor's own decomposition. The count stayed at 13 until more of nitrogen's steps were added, which made it 14, but that came after these results had been seen, so the gain is no test. It grew the metal in just 2 of 12 more that had been set aside as poorer tests. It grew a conducting nitride in 2 of 10 that did, and only from 450 °C. Of 28 that gave an oxide, another nitride or nothing, it wrongly grew the conductor in 11 (4 with that crowding), and nothing in 14. With O₂ or O₃ as the only co-reactant, all 12 processes of Co, Cu, Ni and W really gave oxides, but it gave the metal in 7. It was off by a mean 122 K (23% of the absolute temperature; +89 K with its sign) in 11 lowest reported temperatures of growth, most of all on the nitrides, against 79 K for guessing their median. In 11 temperatures of decomposition, many only bounds and none on Cu or Ni, it was off by 264 K (51%; +264 K), or 135 K (26%; +84 K) with graphite, against 66 K. Those figures count as 650 °C the 2 that didn't grow below that, and the 7 that didn't decompose (1 with graphite)."], "members": [{"member": "CH3OH", "note": "None up to 923 K in rev-vdW-DF2, r²SCAN+rVV10 and optB88-vdW. Perhaps lower in RPBE. In optB88-vdW it may lie at a temperature above 673 K whose equations couldn't be integrated. With shared crowding, 348 K. The cycles already deposit from 348 K in rev-vdW-DF2 (solid C), 373 K in r²SCAN+rVV10 (solid C) and 348 K in optB88-vdW (solid C), and only the favouring of that solid keeps this from counting. How much of it would form wasn't calculated. At 500 °C in optB88-vdW the deposit rises in step with the precursor's dose, though the precursor alone deposits almost nothing. That run has only the shared steps, and may crowd the precursor's own O, N or Si differently, so either result may be false. As the precursor lands, a ligand already lets go of much of its hold on the metal, so its binding includes that, and its first barriers aren't those of the whole molecule. Whether a search finds such a form is partly chance, and can make similar precursors' binding differ by over 2 eV. The precursor's carbon has no sink in the model's main runs, so any that stays shuts the face, and limits the growth by assumption. A lack of deposition by the precursor alone, or a window's upper end, is therefore no sign that it's stable. In the other limit, if its carbon can also become graphite with no barrier, which may be too easy, the precursor alone first goes on depositing at 75 °C in rev-vdW-DF2. Only bare C atoms and chains become graphite, so any other fragments can jam the face, and delay that by over 100 K. Growth counts as self-limited at 500 °C in rev-vdW-DF2; 400 °C in optB88-vdW, though it's unlimited at a lower temperature. Only thresholds tell the two apart, so it may still rise in step with the dose. ", "RPBE": 323.0}, {"member": "H2", "note": "None up to 923 K in rev-vdW-DF2 and r²SCAN+rVV10. Perhaps lower in RPBE. The cycles already deposit from 348 K in rev-vdW-DF2 (solid C) and 373 K in r²SCAN+rVV10 (solid C), and only the favouring of that solid keeps this from counting. How much of it would form wasn't calculated. As the precursor lands, a ligand already lets go of much of its hold on the metal, so its binding includes that, and its first barriers aren't those of the whole molecule. Whether a search finds such a form is partly chance, and can make similar precursors' binding differ by over 2 eV. The precursor's carbon has no sink in the model's main runs, so any that stays shuts the face, and limits the growth by assumption. A lack of deposition by the precursor alone, or a window's upper end, is therefore no sign that it's stable. In the other limit, if its carbon can also become graphite with no barrier, which may be too easy, the precursor alone first goes on depositing at 75 °C in rev-vdW-DF2. Only bare C atoms and chains become graphite, so any other fragments can jam the face, and delay that by over 100 K. Growth counts as self-limited at 250 to 275 and 375 to 650 °C in RPBE, though it's unlimited at a lower temperature. Only thresholds tell the two apart, so it may still rise in step with the dose. ", "optB88-vdW": 348.0, "RPBE": 323.0}, {"member": "H2O", "note": "Perhaps lower in rev-vdW-DF2, optB88-vdW and RPBE. With shared crowding, 348 K. As the precursor lands, a ligand already lets go of much of its hold on the metal, so its binding includes that, and its first barriers aren't those of the whole molecule. Whether a search finds such a form is partly chance, and can make similar precursors' binding differ by over 2 eV. The precursor's carbon has no sink in the model's main runs, so any that stays shuts the face, and limits the growth by assumption. A lack of deposition by the precursor alone, or a window's upper end, is therefore no sign that it's stable. In the other limit, if its carbon can also become graphite with no barrier, which may be too easy, the precursor alone first goes on depositing at 75 °C in rev-vdW-DF2. Only bare C atoms and chains become graphite, so any other fragments can jam the face, and delay that by over 100 K.", "rev-vdW-DF2": 323.0, "r²SCAN+rVV10": 348.0, "optB88-vdW": 323.0, "RPBE": 323.0}, {"member": "HCOOH", "note": "Perhaps lower in RPBE. With shared crowding, 348 K. The cycles already deposit from 348 K in rev-vdW-DF2 (solid C) and 348 K in optB88-vdW (solid C), and only the favouring of that solid keeps this from counting. How much of it would form wasn't calculated. As the precursor lands, a ligand already lets go of much of its hold on the metal, so its binding includes that, and its first barriers aren't those of the whole molecule. Whether a search finds such a form is partly chance, and can make similar precursors' binding differ by over 2 eV. The precursor's carbon has no sink in the model's main runs, so any that stays shuts the face, and limits the growth by assumption. A lack of deposition by the precursor alone, or a window's upper end, is therefore no sign that it's stable. In the other limit, if its carbon can also become graphite with no barrier, which may be too easy, the precursor alone first goes on depositing at 75 °C in rev-vdW-DF2. Only bare C atoms and chains become graphite, so any other fragments can jam the face, and delay that by over 100 K. At 350 to 375 °C in RPBE the cycles don't settle, but swing, and their mean is given. Such swings need the model's uniform layer, and may not be real.", "rev-vdW-DF2": 373.0, "r²SCAN+rVV10": 373.0, "optB88-vdW": 448.0, "RPBE": 323.0}, {"member": "N2H4", "note": "None up to 923 K in rev-vdW-DF2, r²SCAN+rVV10 and optB88-vdW. Perhaps lower in RPBE. In optB88-vdW it may lie at a temperature above 673 K whose equations couldn't be integrated. With shared crowding, 473 K. The cycles already deposit from 348 K in rev-vdW-DF2 (solid C), 373 K in r²SCAN+rVV10 (solid C) and 348 K in optB88-vdW (solid C), and only the favouring of that solid keeps this from counting. How much of it would form wasn't calculated. As the precursor lands, a ligand already lets go of much of its hold on the metal, so its binding includes that, and its first barriers aren't those of the whole molecule. Whether a search finds such a form is partly chance, and can make similar precursors' binding differ by over 2 eV. The precursor's carbon has no sink in the model's main runs, so any that stays shuts the face, and limits the growth by assumption. A lack of deposition by the precursor alone, or a window's upper end, is therefore no sign that it's stable. In the other limit, if its carbon can also become graphite with no barrier, which may be too easy, the precursor alone first goes on depositing at 75 °C in rev-vdW-DF2. Only bare C atoms and chains become graphite, so any other fragments can jam the face, and delay that by over 100 K.", "RPBE": 323.0}, {"member": "NH3", "note": "None up to 923 K in rev-vdW-DF2, r²SCAN+rVV10 and optB88-vdW. Perhaps lower in RPBE. In optB88-vdW it may lie at a temperature above 673 K whose equations couldn't be integrated. With shared crowding, 423 K. The cycles already deposit from 348 K in rev-vdW-DF2 (solid C), 373 K in r²SCAN+rVV10 (solid C) and 348 K in optB88-vdW (solid C), and only the favouring of that solid keeps this from counting. How much of it would form wasn't calculated. As the precursor lands, a ligand already lets go of much of its hold on the metal, so its binding includes that, and its first barriers aren't those of the whole molecule. Whether a search finds such a form is partly chance, and can make similar precursors' binding differ by over 2 eV. The precursor's carbon has no sink in the model's main runs, so any that stays shuts the face, and limits the growth by assumption. A lack of deposition by the precursor alone, or a window's upper end, is therefore no sign that it's stable. In the other limit, if its carbon can also become graphite with no barrier, which may be too easy, the precursor alone first goes on depositing at 75 °C in rev-vdW-DF2. Only bare C atoms and chains become graphite, so any other fragments can jam the face, and delay that by over 100 K.", "RPBE": 323.0}, {"member": "O2", "note": "Perhaps lower in rev-vdW-DF2 and optB88-vdW. With shared crowding, none. At 75 °C rev-vdW-DF2 favours solid C after Ru(chd)(CO)3, by 0.18 eV an atom; and RuO2 after O2, by 0.86 eV an atom. The model keeps such atoms on top, for another dose to remove, so a real film may be less pure, or that solid. As the precursor lands, a ligand already lets go of much of its hold on the metal, so its binding includes that, and its first barriers aren't those of the whole molecule. Whether a search finds such a form is partly chance, and can make similar precursors' binding differ by over 2 eV. The precursor's carbon has no sink in the model's main runs, so any that stays shuts the face, and limits the growth by assumption. A lack of deposition by the precursor alone, or a window's upper end, is therefore no sign that it's stable. In the other limit, if its carbon can also become graphite with no barrier, which may be too easy, the precursor alone first goes on depositing at 75 °C in rev-vdW-DF2. Only bare C atoms and chains become graphite, so any other fragments can jam the face, and delay that by over 100 K. RuO3 leaves as fast as its vapour pressure in the model allows at 625 to 650 °C in r²SCAN+rVV10. That rate is an upper bound, and the pressure can be several powers of ten off, so any etching, onset or end of growth there is unsure. Near or below the simulated amounts of O*, DFT's layers rebuild the face or react, so their saturation is unsure, and a real face may go on reacting.", "rev-vdW-DF2": 323.0, "r²SCAN+rVV10": 373.0, "optB88-vdW": 323.0, "RPBE": 348.0}, {"member": "O2 and then H2", "note": "Perhaps lower in rev-vdW-DF2, optB88-vdW and RPBE. With shared crowding, none. At 75 °C rev-vdW-DF2 favours solid RuO2 after O2, by 0.86 eV an atom. The model keeps such atoms on top, for another dose to remove, so a real film may be less pure, or that solid. As the precursor lands, a ligand already lets go of much of its hold on the metal, so its binding includes that, and its first barriers aren't those of the whole molecule. Whether a search finds such a form is partly chance, and can make similar precursors' binding differ by over 2 eV. The precursor's carbon has no sink in the model's main runs, so any that stays shuts the face, and limits the growth by assumption. A lack of deposition by the precursor alone, or a window's upper end, is therefore no sign that it's stable. In the other limit, if its carbon can also become graphite with no barrier, which may be too easy, the precursor alone first goes on depositing at 75 °C in rev-vdW-DF2. Only bare C atoms and chains become graphite, so any other fragments can jam the face, and delay that by over 100 K. RuO3 leaves as fast as its vapour pressure in the model allows at 625 to 650 °C in r²SCAN+rVV10. That rate is an upper bound, and the pressure can be several powers of ten off, so any etching, onset or end of growth there is unsure. Near or below the simulated amounts of O*, DFT's layers rebuild the face or react, so their saturation is unsure, and a real face may go on reacting.", "rev-vdW-DF2": 323.0, "r²SCAN+rVV10": 348.0, "optB88-vdW": 323.0, "RPBE": 323.0}, {"member": "O3", "note": "Perhaps lower in rev-vdW-DF2 and optB88-vdW. With shared crowding, none. At 75 °C rev-vdW-DF2 favours solid C after Ru(chd)(CO)3, by 0.17 eV an atom; and RuO2 after O3, by 0.89 eV an atom. The model keeps such atoms on top, for another dose to remove, so a real film may be less pure, or that solid. As the precursor lands, a ligand already lets go of much of its hold on the metal, so its binding includes that, and its first barriers aren't those of the whole molecule. Whether a search finds such a form is partly chance, and can make similar precursors' binding differ by over 2 eV. The precursor's carbon has no sink in the model's main runs, so any that stays shuts the face, and limits the growth by assumption. A lack of deposition by the precursor alone, or a window's upper end, is therefore no sign that it's stable. In the other limit, if its carbon can also become graphite with no barrier, which may be too easy, the precursor alone first goes on depositing at 75 °C in rev-vdW-DF2. Only bare C atoms and chains become graphite, so any other fragments can jam the face, and delay that by over 100 K. RuO3 leaves as fast as its vapour pressure in the model allows at 650 °C in r²SCAN+rVV10. That rate is an upper bound, and the pressure can be several powers of ten off, so any etching, onset or end of growth there is unsure. Near or below the simulated amounts of O*, DFT's layers rebuild the face or react, so their saturation is unsure, and a real face may go on reacting.", "rev-vdW-DF2": 323.0, "r²SCAN+rVV10": 373.0, "optB88-vdW": 323.0, "RPBE": 348.0}, {"member": "O3 and then H2", "note": "Perhaps lower in rev-vdW-DF2, optB88-vdW and RPBE. With shared crowding, none. At 75 °C rev-vdW-DF2 favours solid RuO2 after O3, by 0.89 eV an atom. The model keeps such atoms on top, for another dose to remove, so a real film may be less pure, or that solid. As the precursor lands, a ligand already lets go of much of its hold on the metal, so its binding includes that, and its first barriers aren't those of the whole molecule. Whether a search finds such a form is partly chance, and can make similar precursors' binding differ by over 2 eV. The precursor's carbon has no sink in the model's main runs, so any that stays shuts the face, and limits the growth by assumption. A lack of deposition by the precursor alone, or a window's upper end, is therefore no sign that it's stable. In the other limit, if its carbon can also become graphite with no barrier, which may be too easy, the precursor alone first goes on depositing at 75 °C in rev-vdW-DF2. Only bare C atoms and chains become graphite, so any other fragments can jam the face, and delay that by over 100 K. RuO3 leaves as fast as its vapour pressure in the model allows at 650 °C in r²SCAN+rVV10. That rate is an upper bound, and the pressure can be several powers of ten off, so any etching, onset or end of growth there is unsure. Near or below the simulated amounts of O*, DFT's layers rebuild the face or react, so their saturation is unsure, and a real face may go on reacting.", "rev-vdW-DF2": 323.0, "r²SCAN+rVV10": 348.0, "optB88-vdW": 323.0, "RPBE": 323.0}], "agreement": {"margin": 25.0, "all methods but RPBE": {"on_each_member's_sign": {"agree": 6, "disagree": 0}, "on_each_pair's_order": {"agree": 0, "disagree": 0, "too_close_to_tell": 15}}, "all methods": {"on_each_member's_sign": {"agree": 7, "disagree": 0}, "on_each_pair's_order": {"agree": 0, "disagree": 0, "too_close_to_tell": 21}}, "rev-vdW-DF2 against optB88-vdW": {"on_each_member's_sign": {"agree": 6, "disagree": 0}, "on_each_pair's_order": {"agree": 5, "disagree": 0, "too_close_to_tell": 10}, "mean_difference": -12.5, "mean_absolute_difference_as_percent_of_the_mean_size": 3.6, "mean_absolute_difference_in_changes_between_members_as_percent_of_their_mean_size": 60.0}, "r²SCAN+rVV10 against optB88-vdW": {"on_each_member's_sign": {"agree": 6, "disagree": 0}, "on_each_pair's_order": {"agree": 0, "disagree": 0, "too_close_to_tell": 15}, "mean_difference": 16.7, "mean_absolute_difference_as_percent_of_the_mean_size": 12.1, "mean_absolute_difference_in_changes_between_members_as_percent_of_their_mean_size": 112.0}, "RPBE against optB88-vdW": {"on_each_member's_sign": {"agree": 7, "disagree": 0}, "on_each_pair's_order": {"agree": 0, "disagree": 0, "too_close_to_tell": 21}, "mean_difference": -14.3, "mean_absolute_difference_as_percent_of_the_mean_size": 8.3, "mean_absolute_difference_in_changes_between_members_as_percent_of_their_mean_size": 129.4}}}, {"quantity": "the width of the film's window of self-limited growth up to 400 °C, in K (25 for each temperature in it)", "methods_and_checks": ["Our own mean-field simulations of thermal ALD on one face of the film, every 25 °C from 50 to 650 °C, with rate constants from plane-wave DFT: rev-vdW-DF2's structures and vibrations, and each functional's single points. Doses are 10 Pa of the precursor for 2 s and 100 Pa of each co-reactant for 10 s. optB88-vdW is close kin to rev-vdW-DF2, and RPBE has no dispersion, which can give a molecule a false barrier to landing. The model has only the film's own surface and buries free carbon only where a quantity says so, so it can miss the decomposition that ends a real window. It assumes that by-products never return, so that an uphill cycle can run, that a dose of Si or B limits itself, and that just one layer of a compound film can react in a cycle, and mixes freely. It also assumes that H and a co-reactant's own species don't crowd the precursor's, though in DFT's layers they do. Many windows rest on that, so a note gives rev-vdW-DF2's value with shared crowding where it differs. Each cycle has its own list of steps, whose choice can change a carbon-bearing precursor's growth hundreds of times, and decide whether there is any. A full layer can jam, since a step's products need their whole size in it, which can give a false lack of growth. Growth can be very sensitive to those sizes: making one residue 7% smaller cut one cycle's a hundredfold, and giving fragments that differ only in H their own sizes, in place of one, moved some onsets by over 200 K, in several functionals alike. Growth counts as the film's where it's near its composition, the precursor doesn't go on depositing with its residues, and no one foreign solid stays favoured, with over one atom a nm² of its foreign elements on the face, through all the doses (in unlimited growth, the precursor's) of the last cycle, or of most of the last ones where they swing. One usually is after some dose, so a real film may be impure. Growth doesn't count as self-limited where a longer dose of the precursor, or of a co-reactant with Al or Zn, was found to raise the deposit steeply, to several layers. All four functionals put every checked deposition from a halide, a carbonyl or RuO4 too far uphill, by about half of its enthalpy's mean size, so a lack of growth, or etching, may be false even where they agree. This model missed our pass mark against published processes (70% of each outcome right, and temperatures within 50 K, better than guessing their median and 75% in order). So did an earlier version, whose cases guided its changes. It ran at its own doses, on flat faces, and is fitted to no case, but wasn't built blind to any. Growth counted, self-limited or not, at any temperature that the paper tried, unless one foreign solid stayed favoured. The figures are rev-vdW-DF2's. Its new cases are too few for a pass. Of 6 processes that grew the metal, it grew it in 3, but all of those are just old cases with one more dose. In 6 that grew an oxide or a nitride, it grew no metal, but nothing else either. For 7 precursors, its temperatures of decomposition were a mean 219 K from the published ones (42% of the absolute temperature; +162 K with its sign), or 120 K (23%; +40 K) if their carbon can become graphite, against 85 K for guessing their median. Many of the published ones are only upper bounds, and one is disputed. On the old cases, which are no test of the changes, it grew the metal in 19 of the 24 that did (RPBE in 4, and rev-vdW-DF2 in 2 if every adsorbate crowds every other), and wrongly in 3 of the 11 that didn't. It was off by 78 K (16%; +58 K) in 18 lowest reported temperatures of growth, against 47 K for guessing, and by 267 K (50%; +255 K) in 8 of decomposition, or 126 K (24%; +37 K) with graphite, against 86 K. Temperatures outside 50 to 650 °C count as those ends, and without graphite 9 of the 15 precursors didn't decompose below 650 °C. Most of the processes that grew the metal burn the ligands of Ru, Rh or Ir, and none confirms the model's growth from a chloride, or of a silicide or an aluminide. The model also missed our pass mark on published processes for Co, Cu, Ni, Pt, W and four nitrides, with no silicide or aluminide among them. They were listed beforehand, but the model was then changed after runs on closely related cycles, and a few weren't calculated. In rev-vdW-DF2 it grew the metal in 13 of 15 that did (7 if every adsorbate crowds every other, and 4 in RPBE), though two of those were only a Cu precursor's own decomposition. The count stayed at 13 until more of nitrogen's steps were added, which made it 14, but that came after these results had been seen, so the gain is no test. It grew the metal in just 2 of 12 more that had been set aside as poorer tests. It grew a conducting nitride in 2 of 10 that did, and only from 450 °C. Of 28 that gave an oxide, another nitride or nothing, it wrongly grew the conductor in 11 (4 with that crowding), and nothing in 14. With O₂ or O₃ as the only co-reactant, all 12 processes of Co, Cu, Ni and W really gave oxides, but it gave the metal in 7. It was off by a mean 122 K (23% of the absolute temperature; +89 K with its sign) in 11 lowest reported temperatures of growth, most of all on the nitrides, against 79 K for guessing their median. In 11 temperatures of decomposition, many only bounds and none on Cu or Ni, it was off by 264 K (51%; +264 K), or 135 K (26%; +84 K) with graphite, against 66 K. Those figures count as 650 °C the 2 that didn't grow below that, and the 7 that didn't decompose (1 with graphite)."], "members": [{"member": "CH3OH", "note": "At 500 °C in optB88-vdW the deposit rises in step with the precursor's dose, though the precursor alone deposits almost nothing. That run has only the shared steps, and may crowd the precursor's own O, N or Si differently, so either result may be false. As the precursor lands, a ligand already lets go of much of its hold on the metal, so its binding includes that, and its first barriers aren't those of the whole molecule. Whether a search finds such a form is partly chance, and can make similar precursors' binding differ by over 2 eV. The precursor's carbon has no sink in the model's main runs, so any that stays shuts the face, and limits the growth by assumption. A lack of deposition by the precursor alone, or a window's upper end, is therefore no sign that it's stable. In the other limit, if its carbon can also become graphite with no barrier, which may be too easy, the precursor alone first goes on depositing at 75 °C in rev-vdW-DF2. Only bare C atoms and chains become graphite, so any other fragments can jam the face, and delay that by over 100 K. Growth counts as self-limited at 500 °C in rev-vdW-DF2; 400 °C in optB88-vdW, though it's unlimited at a lower temperature. Only thresholds tell the two apart, so it may still rise in step with the dose. ", "rev-vdW-DF2": 0.0, "r²SCAN+rVV10": 0.0, "optB88-vdW": 0.0, "RPBE": 0.0}, {"member": "H2", "note": "As the precursor lands, a ligand already lets go of much of its hold on the metal, so its binding includes that, and its first barriers aren't those of the whole molecule. Whether a search finds such a form is partly chance, and can make similar precursors' binding differ by over 2 eV. The precursor's carbon has no sink in the model's main runs, so any that stays shuts the face, and limits the growth by assumption. A lack of deposition by the precursor alone, or a window's upper end, is therefore no sign that it's stable. In the other limit, if its carbon can also become graphite with no barrier, which may be too easy, the precursor alone first goes on depositing at 75 °C in rev-vdW-DF2. Only bare C atoms and chains become graphite, so any other fragments can jam the face, and delay that by over 100 K. Growth counts as self-limited at 250 to 275 and 375 to 650 °C in RPBE, though it's unlimited at a lower temperature. Only thresholds tell the two apart, so it may still rise in step with the dose. ", "rev-vdW-DF2": 0.0, "r²SCAN+rVV10": 0.0, "optB88-vdW": 0.0}, {"member": "H2O", "note": "With shared crowding, 0 K. As the precursor lands, a ligand already lets go of much of its hold on the metal, so its binding includes that, and its first barriers aren't those of the whole molecule. Whether a search finds such a form is partly chance, and can make similar precursors' binding differ by over 2 eV. The precursor's carbon has no sink in the model's main runs, so any that stays shuts the face, and limits the growth by assumption. A lack of deposition by the precursor alone, or a window's upper end, is therefore no sign that it's stable. In the other limit, if its carbon can also become graphite with no barrier, which may be too easy, the precursor alone first goes on depositing at 75 °C in rev-vdW-DF2. Only bare C atoms and chains become graphite, so any other fragments can jam the face, and delay that by over 100 K.", "RPBE": 0.0}, {"member": "HCOOH", "note": "As the precursor lands, a ligand already lets go of much of its hold on the metal, so its binding includes that, and its first barriers aren't those of the whole molecule. Whether a search finds such a form is partly chance, and can make similar precursors' binding differ by over 2 eV. The precursor's carbon has no sink in the model's main runs, so any that stays shuts the face, and limits the growth by assumption. A lack of deposition by the precursor alone, or a window's upper end, is therefore no sign that it's stable. In the other limit, if its carbon can also become graphite with no barrier, which may be too easy, the precursor alone first goes on depositing at 75 °C in rev-vdW-DF2. Only bare C atoms and chains become graphite, so any other fragments can jam the face, and delay that by over 100 K. At 350 to 375 °C in RPBE the cycles don't settle, but swing, and their mean is given. Such swings need the model's uniform layer, and may not be real.", "rev-vdW-DF2": 0.0, "r²SCAN+rVV10": 0.0, "optB88-vdW": 0.0, "RPBE": 0.0}, {"member": "N2H4", "note": "As the precursor lands, a ligand already lets go of much of its hold on the metal, so its binding includes that, and its first barriers aren't those of the whole molecule. Whether a search finds such a form is partly chance, and can make similar precursors' binding differ by over 2 eV. The precursor's carbon has no sink in the model's main runs, so any that stays shuts the face, and limits the growth by assumption. A lack of deposition by the precursor alone, or a window's upper end, is therefore no sign that it's stable. In the other limit, if its carbon can also become graphite with no barrier, which may be too easy, the precursor alone first goes on depositing at 75 °C in rev-vdW-DF2. Only bare C atoms and chains become graphite, so any other fragments can jam the face, and delay that by over 100 K.", "rev-vdW-DF2": 0.0, "r²SCAN+rVV10": 0.0, "optB88-vdW": 0.0, "RPBE": 0.0}, {"member": "NH3", "note": "As the precursor lands, a ligand already lets go of much of its hold on the metal, so its binding includes that, and its first barriers aren't those of the whole molecule. Whether a search finds such a form is partly chance, and can make similar precursors' binding differ by over 2 eV. The precursor's carbon has no sink in the model's main runs, so any that stays shuts the face, and limits the growth by assumption. A lack of deposition by the precursor alone, or a window's upper end, is therefore no sign that it's stable. In the other limit, if its carbon can also become graphite with no barrier, which may be too easy, the precursor alone first goes on depositing at 75 °C in rev-vdW-DF2. Only bare C atoms and chains become graphite, so any other fragments can jam the face, and delay that by over 100 K.", "rev-vdW-DF2": 0.0, "r²SCAN+rVV10": 0.0, "optB88-vdW": 0.0, "RPBE": 0.0}, {"member": "O2", "note": "With shared crowding, 0 K. At 75 °C rev-vdW-DF2 favours solid C after Ru(chd)(CO)3, by 0.18 eV an atom; and RuO2 after O2, by 0.86 eV an atom. The model keeps such atoms on top, for another dose to remove, so a real film may be less pure, or that solid. As the precursor lands, a ligand already lets go of much of its hold on the metal, so its binding includes that, and its first barriers aren't those of the whole molecule. Whether a search finds such a form is partly chance, and can make similar precursors' binding differ by over 2 eV. The precursor's carbon has no sink in the model's main runs, so any that stays shuts the face, and limits the growth by assumption. A lack of deposition by the precursor alone, or a window's upper end, is therefore no sign that it's stable. In the other limit, if its carbon can also become graphite with no barrier, which may be too easy, the precursor alone first goes on depositing at 75 °C in rev-vdW-DF2. Only bare C atoms and chains become graphite, so any other fragments can jam the face, and delay that by over 100 K. RuO3 leaves as fast as its vapour pressure in the model allows at 625 to 650 °C in r²SCAN+rVV10. That rate is an upper bound, and the pressure can be several powers of ten off, so any etching, onset or end of growth there is unsure. Near or below the simulated amounts of O*, DFT's layers rebuild the face or react, so their saturation is unsure, and a real face may go on reacting.", "r²SCAN+rVV10": 25.0, "RPBE": 0.0}, {"member": "O2 and then H2", "note": "With shared crowding, 0 K. At 75 °C rev-vdW-DF2 favours solid RuO2 after O2, by 0.86 eV an atom. The model keeps such atoms on top, for another dose to remove, so a real film may be less pure, or that solid. As the precursor lands, a ligand already lets go of much of its hold on the metal, so its binding includes that, and its first barriers aren't those of the whole molecule. Whether a search finds such a form is partly chance, and can make similar precursors' binding differ by over 2 eV. The precursor's carbon has no sink in the model's main runs, so any that stays shuts the face, and limits the growth by assumption. A lack of deposition by the precursor alone, or a window's upper end, is therefore no sign that it's stable. In the other limit, if its carbon can also become graphite with no barrier, which may be too easy, the precursor alone first goes on depositing at 75 °C in rev-vdW-DF2. Only bare C atoms and chains become graphite, so any other fragments can jam the face, and delay that by over 100 K. RuO3 leaves as fast as its vapour pressure in the model allows at 625 to 650 °C in r²SCAN+rVV10. That rate is an upper bound, and the pressure can be several powers of ten off, so any etching, onset or end of growth there is unsure. Near or below the simulated amounts of O*, DFT's layers rebuild the face or react, so their saturation is unsure, and a real face may go on reacting.", "RPBE": 25.0}, {"member": "O3", "note": "With shared crowding, 0 K. At 75 °C rev-vdW-DF2 favours solid C after Ru(chd)(CO)3, by 0.17 eV an atom; and RuO2 after O3, by 0.89 eV an atom. The model keeps such atoms on top, for another dose to remove, so a real film may be less pure, or that solid. As the precursor lands, a ligand already lets go of much of its hold on the metal, so its binding includes that, and its first barriers aren't those of the whole molecule. Whether a search finds such a form is partly chance, and can make similar precursors' binding differ by over 2 eV. The precursor's carbon has no sink in the model's main runs, so any that stays shuts the face, and limits the growth by assumption. A lack of deposition by the precursor alone, or a window's upper end, is therefore no sign that it's stable. In the other limit, if its carbon can also become graphite with no barrier, which may be too easy, the precursor alone first goes on depositing at 75 °C in rev-vdW-DF2. Only bare C atoms and chains become graphite, so any other fragments can jam the face, and delay that by over 100 K. RuO3 leaves as fast as its vapour pressure in the model allows at 650 °C in r²SCAN+rVV10. That rate is an upper bound, and the pressure can be several powers of ten off, so any etching, onset or end of growth there is unsure. Near or below the simulated amounts of O*, DFT's layers rebuild the face or react, so their saturation is unsure, and a real face may go on reacting.", "r²SCAN+rVV10": 25.0, "RPBE": 0.0}, {"member": "O3 and then H2", "note": "With shared crowding, 0 K. At 75 °C rev-vdW-DF2 favours solid RuO2 after O3, by 0.89 eV an atom. The model keeps such atoms on top, for another dose to remove, so a real film may be less pure, or that solid. As the precursor lands, a ligand already lets go of much of its hold on the metal, so its binding includes that, and its first barriers aren't those of the whole molecule. Whether a search finds such a form is partly chance, and can make similar precursors' binding differ by over 2 eV. The precursor's carbon has no sink in the model's main runs, so any that stays shuts the face, and limits the growth by assumption. A lack of deposition by the precursor alone, or a window's upper end, is therefore no sign that it's stable. In the other limit, if its carbon can also become graphite with no barrier, which may be too easy, the precursor alone first goes on depositing at 75 °C in rev-vdW-DF2. Only bare C atoms and chains become graphite, so any other fragments can jam the face, and delay that by over 100 K. RuO3 leaves as fast as its vapour pressure in the model allows at 650 °C in r²SCAN+rVV10. That rate is an upper bound, and the pressure can be several powers of ten off, so any etching, onset or end of growth there is unsure. Near or below the simulated amounts of O*, DFT's layers rebuild the face or react, so their saturation is unsure, and a real face may go on reacting.", "RPBE": 25.0}]}]}